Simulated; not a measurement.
{"formula": "Ti2V2Zn", "space_group": "I4/mmm", "property": "magnetic ground state among collinear orders", "method": {"name": "r²SCAN", "program": "dft", "known_error": "On metals of V to Ni other than oxides and halides in our tests, it told rightly whether a magnet has a net moment or is an antiferromagnet in 82 of 96, made strong magnets' net moments 14% too large on average, and gave moments to 13 of 22 that have no magnetic order. Its competing phases and elements may have used any of our builds. Put on one zero, their energies agreed within 0.13 meV per atom in nine of ten, but about one magnetic run in fifty ended in another state."}, "notes": ["The moments are spins alone, and a site's is that within a sphere whose radius is about 0.4 of its atom's shortest bond.", "Plain r²SCAN's moments in the antiferromagnetic metals that we tested were about right where the measured ones are large, but 1 to 2 μB too high where those are about 2 μB or less. Plain r²SCAN also gives moments, small or large, to many metals that have no magnetic order."], "caution": "Some of these results are doubtful; see the notes after them.", "structure": {"cell": {"a": 3.115, "c": 15.575}, "sites": [["Ti", "4e", 0, 0, 0.3959], ["V", "4e", 0, 0, 0.2054], ["Zn", "2a", 0, 0, 0]], "relaxed_in": "r²SCAN", "starting_structure": "a guess, made by putting other elements into another crystal's structure, and relaxing or resizing it with learned potentials"}, "values": {"magnetic_order": "antiferromagnetic", "kind_of_order_is_decided_in_this_method": true, "net_moment_μB_per_formula_unit": 0.0, "site_moments_μB": {"Ti": [0.31, -0.31], "V": [1.12, -1.12]}, "list_of_orders": [{"order": "the ground state's order (spins opposed in half of the V–V pairs at 2.54 Å and none at 6.54 Å)", "energy_meV_per_magnetic_atom": -4.7}, {"order": "spins opposed in half of the V–V pairs at 2.54 Å and all at 6.54 Å (0.7 μB on V)", "energy_meV_per_magnetic_atom": -3.6}, {"order": "no moments", "energy_meV_per_magnetic_atom": 0}]}, "ground_state": {"method": "r²SCAN", "program": "dft", "energy_above_hull_meV_per_atom": 13}, "notes_on_the_results": {"notes": ["By their coarse meshes of k-points, the list's energies can be several meV off.", "Spins are opposed in half of the V–V pairs at 2.60 Å and in all at 3.11 Å. The spins form alternating (110) layers, 2.2 Å apart.", "This is the lowest state found from 19 collinear starts. The list's distances and energies, per V, are from rougher runs with fewer k-points, on the structure relaxed from parallel spins. With the two compared states relaxed and with the full k-points, this state lies 18.2 meV per V below the state without moments.", "In its magnetic order, a distortion strains the crystal by up to 1.2%, which is averaged out in the structure that is given."]}}